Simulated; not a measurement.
{"formula": "Ba6Ga5O", "space_group": "R-3c", "property": "orbital make-up of the electronic states", "method": {"name": "r²SCAN, with Löwdin's projections of the states", "program": "our DFT code", "known_error": "In our tests on 61 crystals, our DFT code and VASP agreed within 0.05 eV on a centre and 1 point on a share nine times in ten, but another choice of orbitals often changes a share by 10 to 60% of itself, and typically moves a centre by 0.1 eV, or by 0.3 for an early metal's d and 0.7 for a metal's p."}, "notes": ["Our DFT code projects the states on free atoms' orbitals, made orthogonal by Löwdin's method, and our own script averages over energy, so counts and shares are approximate.", "A shell's centre is the mean energy of the middle 80% of its filled states, over all its element's atoms, and its marks are the means around their 10% and 90% points. Its count includes its share of the bonds, so a formally empty shell has one too.", "What a shell has below the lowest energy that is counted, as in the 2s bands of N, O and F, is left out, so its count can be short.", "Energies are from the Fermi level, and states are counted down to −12 eV, or −17 for Ba 5p and Ga 4s. A shell may have gaps between its marks, so its centre is a mean and needn't be a level. Weight in a distant band can pull a mark far out, and the centre too.", "Densities of states are of both spins, and are converged to about 5%, except beside narrow peaks and in dips. Those at the Fermi level are averaged over about 0.1 eV, so beside a steep edge they take in its tail.", "The rest of the states lies in shells that aren't named, such as most elements' outer s, or in no orbital, as between the atoms. Most metals' empty p shells aren't projected on, so their neighbours' counts and shares take in part of that weight.", "The empty d shell of Ba is projected on for the shares, and not for the counts.", "The d shell of Ba is wide enough to take in part of the neighbours' states, so its weight at the Fermi level can be too high.", "These states are calculated without spin–orbit coupling, which would split Ba 5p."], "caution": "The crystal's structure or ground state is in some doubt; see the notes after the results.", "values": {"filled_shells": {"Ba 5p": {"electrons_per_atom": 5.9, "centre_eV": -14.27, "lower_mark_eV": -14.8, "upper_mark_eV": -13.9}, "Ga 4s": {"electrons_per_atom": 1.3, "centre_eV": -5.63, "lower_mark_eV": -9.0, "upper_mark_eV": -3.1}, "Ga 4p": {"electrons_per_atom": 2.6, "centre_eV": -1.8, "lower_mark_eV": -5.9, "upper_mark_eV": -0.5}, "O 2p": {"electrons_per_atom": 5.3, "centre_eV": -3.99, "lower_mark_eV": -4.1, "upper_mark_eV": -3.9}}, "states_at_the_fermi_level_per_eV_per_atom": 0.4, "mean_states_per_eV_per_atom_in_ranges_from_the_fermi_level": {"−1.5 to 0 eV": 0.62, "−0.3 to 0 eV": 0.52, "0 to 0.3 eV": 0.4, "0 to 1.5 eV": 0.66}, "shares_at_the_fermi_level_percent": {"Ba 5d": 58, "Ga 4p": 33, "Ga 4s": 1, "O 2p": 1, "the rest": 7}, "states_at_the_fermi_level_per_eV_per_atom_of_its_element": {"Ba 5d": 0.46, "Ga 4s": 0.013, "Ga 4p": 0.32, "O 2p": 0.026}}, "structure": {"cell": {"a": 7.883, "c": 41.599}, "sites": [["Ba", "36f", 0.0068, 0.4371, 0.2035], ["Ga", "12c", 0, 0, 0.1969], ["Ga", "18e", 0.7999, 0, 0.25], ["O", "6b", 0, 0, 0]], "relaxed_in": "r²SCAN", "starting_structure": "a guess, made by putting other elements into another crystal's structure, and relaxing or resizing it with learned potentials"}, "ground_state": {"method": "r²SCAN", "program": "our DFT code", "energy_above_hull_meV_per_atom": 0, "magnetic_order": "ferromagnetic", "kind_of_order_is_decided_in_this_method": false}, "notes_on_the_results": {"notes": ["Within 1.5 eV of the Fermi level the density of states, per eV and atom and averaged over about 0.1 eV, is highest (1.12) at −1.20 eV. It stays above half of that from −1.73 to −0.83 eV, which reaches beyond those 1.5 eV. Within 1.5 eV of the Fermi level it is lowest (0.068) at −0.65 eV.", "The remaining notes are on the crystal's structure and ground state.", "The magnetic order is undecided, since no order with opposed spins was tried. DFT often gives a metal weak moments that the real one lacks, so this one's may not be real."]}, "run_times": {"this_property": ["Our DFT code, r²SCAN single point with density of states, 2 runs (24 atoms, 6×6×6 k-mesh, 10×10×10 k-mesh for the density of states, spin-polarised): 7.8 to 8.8 min each on 16 vCPUs (AMD EPYC).", "Of these, the runs added for the analysis of the shells (methods run: r²SCAN) used 2.1 vCPU-hours.", "Of these, the runs added for the analysis of the Fermi level (methods run: r²SCAN) used 2.3 vCPU-hours.", "A calculation may also rest on runs that weren't added for it."]}}